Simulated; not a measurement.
{"series": "Adsorption of Zr(NEtMe)4 on β-Si₃N₄(0001)", "what_changes": "how the surface is ended", "about": "These values are gathered from the members' own records, and the series may have further members that aren't given here. A pair of members is compared in the methods that have both. The methods disagree on it if two put it in opposite orders, each by more than any stated margin, and it's otherwise too close to tell if one is within that margin. Signs are counted likewise. A percentage is null where the mean size is within the margin. Agreement between methods doesn't show that they're right.", "quantities": [{"quantity": "adsorption energy, in eV", "methods_and_checks": ["Plane-wave PAW DFT, with one adsorbate in a periodic slab's cell. A learned potential proposed the poses, r²SCAN+rVV10 relaxed the best, and the other functionals took its lowest structure, which they relaxed again on metals and left as it was elsewhere, so another form may be lower in them. Each value is for the lowest structure found in which the adsorbate stays whole, counted from the clean slab and the free adsorbate, and is negative for binding. A member that reacted in every start, or in effect in its lowest structure, is missing. Reactions weren't searched for and no barrier was calculated, so a member with no remark on a lower product may be only metastable too. Members can also differ in their cell, as each one's coverage shows, and unlike surfaces in their slab's thickness and in how fully they're ended."], "members": [{"member": "bare β-Si₃N₄(0001)", "note": "0.7 per nm²; Zr bonded to the surface's N at 2.34 Å, with 2 Zr–N bonds much stretched; counted from a metastable form of the clean slab; its class is unchecked against measurements; its own record has a doubt", "r²SCAN+rVV10": -8.33, "rev-vdW-DF2": -7.55, "RPBE-D3": -7.12, "HSE06-D3": -8.78, "ωB97M-V": -8.95}, {"member": "β-Si₃N₄(0001) with 6.0 F and 6.0 NH per nm²", "note": "0.7 per nm²; no bond to the surface; its class is unchecked against measurements", "r²SCAN+rVV10": -0.77, "rev-vdW-DF2": -0.63, "RPBE-D3": -0.72, "HSE06-D3": -0.84, "ωB97M-V": -0.83}, {"member": "β-Si₃N₄(0001) with 6.0 NH₂ and 6.0 NH per nm²", "note": "0.7 per nm²; hydrogen-bonded; its class is unchecked against measurements. ", "r²SCAN+rVV10": -0.97, "rev-vdW-DF2": -0.8, "RPBE-D3": -1.0, "HSE06-D3": -1.02, "ωB97M-V": -1.04}, {"member": "β-Si₃N₄(0001) with 6.0 OH and 6.0 NH per nm²", "note": "0.7 per nm²; hydrogen-bonded; counted from a metastable form of the clean slab; the search also met a lower product of a reaction, at -2.01 eV in r²SCAN+rVV10; its class is unchecked against measurements", "r²SCAN+rVV10": -0.95, "rev-vdW-DF2": -0.82, "RPBE-D3": -0.88, "HSE06-D3": -1.01, "ωB97M-V": -0.99}], "agreement": {"margin": 0.05, "all methods": {"on_each_member's_sign": {"agree": 4, "disagree": 0}, "on_each_pair's_order": {"agree": 5, "disagree": 0, "too_close_to_tell": 1}}, "rev-vdW-DF2 against r²SCAN+rVV10": {"on_each_member's_sign": {"agree": 4, "disagree": 0}, "on_each_pair's_order": {"agree": 5, "disagree": 0, "too_close_to_tell": 1}, "mean_difference": 0.305, "mean_absolute_difference_as_percent_of_the_mean_size": 11.1, "mean_absolute_difference_in_changes_between_members_as_percent_of_their_mean_size": 8.7}, "RPBE-D3 against r²SCAN+rVV10": {"on_each_member's_sign": {"agree": 4, "disagree": 0}, "on_each_pair's_order": {"agree": 5, "disagree": 0, "too_close_to_tell": 1}, "mean_difference": 0.325, "mean_absolute_difference_as_percent_of_the_mean_size": 12.3, "mean_absolute_difference_in_changes_between_members_as_percent_of_their_mean_size": 16.5}, "HSE06-D3 against r²SCAN+rVV10": {"on_each_member's_sign": {"agree": 4, "disagree": 0}, "on_each_pair's_order": {"agree": 5, "disagree": 0, "too_close_to_tell": 1}, "mean_difference": -0.157, "mean_absolute_difference_as_percent_of_the_mean_size": 5.7, "mean_absolute_difference_in_changes_between_members_as_percent_of_their_mean_size": 5.3}, "ωB97M-V against r²SCAN+rVV10": {"on_each_member's_sign": {"agree": 4, "disagree": 0}, "on_each_pair's_order": {"agree": 5, "disagree": 0, "too_close_to_tell": 1}, "mean_difference": -0.197, "mean_absolute_difference_as_percent_of_the_mean_size": 7.2, "mean_absolute_difference_in_changes_between_members_as_percent_of_their_mean_size": 7.7}}}]}